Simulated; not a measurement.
{"formula": "MgAu5Al", "space_group": "P4/mmm", "property": "plasma frequency and Fermi velocity", "method": {"name": "r²SCAN", "program": "The DFT code and BoltzTraP2 26.3.1", "known_error": "In our tests on 28 metals, its plasma frequencies missed the measured ones by 13% in the median and were mostly too high, most of all in the magnets Fe and FeSn, at 1.7 and 2.6 times the measured."}, "notes": ["BoltzTraP2 interpolated the bands from 165 irreducible k-points. The sums over the Fermi surface are at 300 K, without spin–orbit coupling. The plasma frequency is Drude's, unscreened. All electrons are taken to have one mean free path λ, which isn't calculated. Correlations that make electrons heavier are left out."], "values": {"plasma_frequency_eV": 7.4, "rms_fermi_velocity_1e5_m_per_s": 11.3, "resistivity_times_mean_free_path_1e-16_ohm_m2": 10.7, "lowest_plasma_frequency_eV": 7.21, "highest_plasma_frequency_eV": 7.75, "resistivity_times_mean_free_path_along_best_axis_1e-16_ohm_m2": 10.2, "resistivity_times_mean_free_path_along_worst_axis_1e-16_ohm_m2": 11.0}, "structure": {"cell": {"a": 4.235, "c": 6.945}, "sites": [["Mg", "1a", 0, 0, 0], ["Au", "1c", 0.5, 0.5, 0], ["Au", "4i", 0, 0.5, 0.2847], ["Al", "1d", 0.5, 0.5, 0.5]], "relaxed_in": "r²SCAN", "starting_structure": "a guess, made by putting other elements into another crystal's structure, and relaxing or resizing it with learned potentials"}, "ground_state": {"method": "r²SCAN", "program": "dft", "energy_above_hull_meV_per_atom": 5, "magnetic_order": "none"}, "notes_on_the_results": {"notes": ["The plasma frequency is 7.21 eV in the ab plane and 7.75 along c, with a root mean square of 7.40. On their own k-mesh, these sums have 0.29 states per eV and atom at the Fermi level.", "The resistivity times λ is 11.0 × 10⁻¹⁶ Ω m² in the ab plane and 10.2 along c, with a harmonic mean of 10.7."]}, "run_times": {"this_property": ["r²SCAN single point with band energies, 2 runs (7 atoms, 384 k-points): 16 s (bands at 72 k-points) and 17 s (bands at 165 k-points) on 4 vCPUs (AMD EPYC).", "r²SCAN single point with band energies (7 atoms, 384 k-points, bands at 320 k-points): 11 s on 16 vCPUs (AMD EPYC).", "BoltzTraP2, band interpolation and Boltzmann transport, 2 runs (7 atoms, 6 bands): 10 s (165 irreducible k-points) and 11 s (72 irreducible k-points) on 4 vCPUs (AMD EPYC).", "Together these used 6.5 vCPU-minutes."]}}